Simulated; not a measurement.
{"reaction": "SiCl2(CH3)(N(CH3)2) + HCl → SiCl3N(CH3)2 + CH4", "what": "Protolysis in the gas: the Cl of HCl takes the place of CH3 on Si, and that leaves with its H.", "about": "One reaction of two uncharged molecules in the gas. The first is a precursor for atomic layer or chemical vapour deposition, a fragment of one or the product of its earlier exchanges, and the other a co-reactant, etchant, by-product or radical that it may meet. Such reactions run where doses overlap, and are only analogues of those on a surface. The reaction was listed by rule, so the same pair may react faster in another way, and its molecules may never have been made. Each is taken as a monomer, though some, such as BH3 and many of Al's, dimerise. Formulas show which atoms are joined, and no multiple bonds.", "method": {"program": "PySCF 2.15.1, in Gaussian basis sets with density fitting. Elements beyond Kr have scalar-relativistic core potentials, and lighter ones no relativity.", "search": "The learned potential OrbMol-v2 searched each molecule's shapes, conformers and spins. It sought the path from random guesses with the bonds half made, and by drawing the free molecules together, and followed each saddle down on both sides. Isomers of one complex are taken to interconvert freely.", "structures": "The lowest few forms of each molecule and the lowest path's saddles were relaxed in ωB97X-D3(BJ), in def2-TZVP with def2-SVP on C and H. So were that path's intermediates, and the reactants' complex and the deepest one where the potential binds them by over 34 kJ/mol, in one whole spin. That functional also gave the harmonic vibrations (by finite differences), the dipoles, the Mayer bond orders and the Hirshfeld charges, whose free atoms are spherical, spin-restricted Hartree–Fock ones.", "energies": "Single points on those structures in def2-TZVPD, with no counterpoise correction. ωB97M-V is the main method, and each molecule has the spin that is lowest in it. Open shells are unrestricted, and so is a singlet saddle, pair's complex or molecule with a partly filled d shell, where ωB97X-D3(BJ) finds that lower. Those states were tested for stability only in that functional, from which the others start. The d⁰ molecules of Cr, Ru and Os were tested too, unless a doubt says otherwise, but are taken as open shells only where all four functionals prefer that by 8 kJ/mol or more, since exact exchange favours it. Other singlet molecules are restricted and untested. r²SCAN has no exact exchange, and usually puts barriers too low. Spin–orbit coupling is left out, but for the levels of free O, OH and halogen atoms, which are from separate first-order PBE0 runs in our DFT code.", "CCSD(T)": "On restricted Hartree–Fock orbitals with a frozen core, in def2-TZVPP, plus MP2's change on going to def2-QZVPP. It isn't extrapolated to a complete basis. Transition metals' outer s and p shells, and the d shells of Ga to Br and In to I, are correlated in these valence bases with no counterpoise correction, which overbinds their saddles and complexes (by up to 26 kJ/mol, or 39%, in a few tests in MP2).", "thermal_terms": "Ideal gases at 1 bar, of rigid rotors with unscaled harmonic vibrations, each in one conformer. The entropy of modes under about 100 cm⁻¹ is damped by Grimme's formula. All the methods share these terms.", "rates": "Transition-state theory from the free reactants over each saddle, with Eckart's tunnelling. That is in series with their meeting, as hard spheres 5 Å across, and with the products' parting, by detailed balance with such a meeting (or for a single product, with its falling apart at kT/h). They're forward rates, in the limit of high pressure, with any complex in a steady state. An error of 10 kJ/mol changes one eightfold at 300 °C. The shared entropies' error can be tenfold too, and isn't in the spread."}, "known_errors": ["Against measurements on small molecules, ωB97M-V missed three of our five marks. Its reaction enthalpies are off by 7 kJ/mol on average (8%) in 27 cases with no transition metal, which passed, and by 20 (24%) in 14 with one, which missed. Its 16 rates of abstraction are off threefold on average, which passed. Its 12 other rates are off twentyfold, and their changes between like cases by 106%, which missed. The worst are its only two of transition metals: Ti(NMe2)4 with NH3 is ten million times too slow, for no known reason, and Fe(CO)4 with H2, which changes spin, 20,000 times too fast. Its 20 activation energies are off by 7 kJ/mol (42%), which missed. In that order CCSD(T), which lacks that Ti case, is off by 6%, 16%, elevenfold, eightfold and 21%. Four more cases have no calculated rate. Nearly all the rates are of silanes and germanes, and none is of Mo, W, Ru, Rh or Ir, nor of an exchange between centres, a silylation, an addition to an oxo or a transfer of O.", "In 47 random cases with a rate, most of them small, a separate search from other random starts gave one over ten times higher in 1 (2%), by 300,000 times, and over ten times lower in 2.", "DFT refines only the potential's lowest saddle for a stage, unless that fails. "], "molecules": {"SiCl2(CH3)(N(CH3)2)": {"spin": "singlet", "reacting_bonds": ["Si–C 1.85 Å, order 1.17"], "charges_e": ["Si +0.39"], "dipole_D": 2.75, "symmetry_number": 1}, "HCl": {"spin": "singlet", "reacting_bonds": ["H–Cl 1.28 Å, order 0.99"], "dipole_D": 1.26, "symmetry_number": 1}, "SiCl3N(CH3)2": {"spin": "singlet", "reacting_bonds": ["Si–Cl 2.04 Å, order 1.20"], "charges_e": ["Si +0.38"], "dipole_D": 2.63, "symmetry_number": 1}, "CH4": {"spin": "singlet", "reacting_bonds": ["H–C 1.10 Å, order 1.00"], "dipole_D": 0.0, "symmetry_number": 12}}, "reaction_enthalpy_at_298_K_kJ_mol": {"ωB97M-V": -81.5, "PW6B95-D3(BJ)": -86.1, "PBE0-D3(BJ)": -81.0, "r²SCAN-D4": -85.2, "CCSD(T)": -81.1, "range": "5.1 kJ/mol, 6% of their mean size", "signs": "agree"}, "of_which_zero_point_kJ_mol": 6.9, "reaction_entropy_at_298_K_J_mol_K": -8.5, "ωB97M-V_reaction_free_energy_at_1_bar_kJ_mol": {"100 °C": -78.2, "200 °C": -77.1, "300 °C": -75.7, "400 °C": -74.2}, "paths": [{"whole_spin": "singlet", "tries": 176, "path": "The lowest found. A lower one may exist.", "stages": [{"saddle_between": "the reactants' complex and the products' complex, by descents on the potential, whose saddle is like this one", "imaginary_mode_cm-1": "485i", "enthalpy_over_the_free_reactants_at_298_K_kJ_mol": {"ωB97M-V": 189.0, "PW6B95-D3(BJ)": 180.5, "PBE0-D3(BJ)": 174.4, "r²SCAN-D4": 170.8, "CCSD(T)": 199.1, "range": "28.3 kJ/mol, 15% of their mean size", "signs": "agree"}, "of_which_zero_point_kJ_mol": 5.1, "entropy_at_298_K_J_mol_K": -159.1, "parting": ["Si–C 2.17 Å, order 0.61", "H–Cl 1.74 Å, order 0.31"], "forming": ["Si–Cl 2.60 Å, order 0.52", "H–C 1.23 Å, order 0.52"], "other_bonds_between_the_two": ["Si–H 1.82 Å, order 0.17"], "charge_on_the_first_reactants_atoms_e": 0.23, "structure_Å": "C 0.00 0.00 0.00; H 0.90 0.17 -0.62; H -0.89 -0.02 -0.65; H 0.08 -0.98 0.48; N -0.09 1.06 0.99; C -0.03 2.40 0.41; H -0.12 3.17 1.19; H 0.92 2.55 -0.11; H -0.85 2.53 -0.32; Si -0.47 0.77 2.60; C -2.24 1.59 3.54; H -1.84 1.53 4.56; H -3.32 1.36 3.59; H -2.13 2.58 3.10; Cl 0.25 -0.84 3.58; Cl 0.59 2.29 3.58; Cl -2.36 -0.81 1.78; H -2.27 0.59 2.82"}]}], "rates": {"°C": [100, 200, 300, 400], "log10_rate_constant_cm3_per_molecule_and_s": {"ωB97M-V": [-41.1, -35.4, -31.6, -28.9], "PW6B95-D3(BJ)": [-39.9, -34.4, -30.8, -28.3], "PBE0-D3(BJ)": [-39.1, -33.8, -30.3, -27.8], "r²SCAN-D4": [-38.6, -33.4, -30.0, -27.5], "CCSD(T)": [-42.5, -36.5, -32.5, -29.7], "range": [3.9, 3.1, 2.5, 2.2]}, "ωB97M-V_log10_chance_per_collision": [-31.7, -26.0, -22.3, -19.7], "ωB97M-V_limited_at_300_°C_by": "a saddle", "ωB97M-V_tunnelling_factor_at_the_highest_saddle": [1.2, 1.1, 1.1, 1.0]}, "run_times": ["search over shapes, conformers and spins, with the learned potential OrbMol-v2, 4 runs (2 to 16 atoms): 9 to 46 s each on 4 vCPUs (AMD EPYC, Intel Xeon).", "ωB97X-D3(BJ) relaxations and vibrations, and single points in four functionals, in PySCF, 2 runs (13 to 16 atoms): 510 to 552 s each on 8 vCPUs (AMD EPYC).", "ωB97X-D3(BJ) relaxations and vibrations, and single points in four functionals, in PySCF, 2 runs (2 to 5 atoms): 8 to 15 s each on 4 vCPUs (AMD EPYC).", "search for a reaction's path, with the learned potential OrbMol-v2, 2 runs (18 atoms): 530 to 745 s each on 16 vCPUs (AMD EPYC).", "ωB97X-D3(BJ) saddle search and vibrations, and single points in four functionals, in PySCF (18 atoms): 2,074 s on 8 vCPUs (AMD EPYC).", "CCSD(T) in a triple-zeta basis, and MP2 in that and a quadruple-zeta one, in PySCF (18 atoms): 5,476 s on 32 vCPUs (AMD EPYC).", "CCSD(T) in a triple-zeta basis, and MP2 in that and a quadruple-zeta one, in PySCF, 2 runs (13 to 16 atoms): 1,165 to 2,306 s each on 16 vCPUs (AMD EPYC).", "CCSD(T) in a triple-zeta basis, and MP2 in that and a quadruple-zeta one, in PySCF, 2 runs (2 to 5 atoms): 4 to 7 s each on 4 vCPUs (AMD EPYC)."]}